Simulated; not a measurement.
{"material": "I4₁/amd TiO₂(101) on P-3m1 SnSe₂(0001)", "family": "junctions of semiconductors and insulators", "design": {"substrate": "SnSe2", "film": "TiO2 I4_1/amd", "fit": 1}, "method": "One abrupt interface between two stoichiometric slabs in vacuum, at 0 K, with the film strained to the substrate. Indices are on the axes of each space group's standard setting. Each crystal was relaxed beforehand in r²SCAN+rVV10 in VASP. The learned potential PET-MAD ranked its faces and endings, and with D3 chose the arrangement, and but for magnetic metals and some other magnets set the film's thinning and inner displacements and each slab's far face, which DFT holds as they are. r²SCAN+rVV10 in our DFT code (PAW, 480 eV, dipole correction) relaxed up to 6 Å on each side of the interface, and the same atoms of each slab alone, for up to three pairs of endings. The values are those of the pair with the highest work of separation less the cost of its two cuts, which is the potential's less what the bare slabs gain in DFT. Band edges are those of the unstrained bulk crystals in HSE06, plus any spin–orbit shift from r²SCAN in VASP, lined up by the atoms' potentials in each slab's middle, and followed to the interface along any field there.", "check_against_measurements": {"summary": "The valence offsets were compared with published measurements on 103 pairs, whatever face was measured, and the conduction offsets on 40, many of them derived from measured gaps. They were 0.91 and 0.93 eV off (root mean square). Half of the valence offsets were within 0.38 eV, but 19 missed by over 1 eV, and the worst by 3.9 eV. Sorted afterwards, those with a face that is said to be made neutral by a partly filled plane, or with a warning of a field, did no better than predicting no change, and those with a gap of over 6 eV were about 1.2 eV off. The work and the dipole are unchecked. About a fifth of the library was added after this comparison: most of its magnets, ordered alloys and semimetals, every crystal of over 24 atoms, and those with Pr, Nd or a noble gas.", "properties": {"valence offset": {"bar": "missed, with a mean error in a change of 0.92 eV, against a bar of 0.35 and 1.76 for predicting no change", "least_change_taken_as_resolved": "0.95 eV"}, "conduction offset": {"bar": "missed, with a mean error in a change of 0.70 eV, against a bar of 0.35 and 1.42 for predicting no change", "least_change_taken_as_resolved": "0.95 eV"}}}, "known_limit": "Our DFT code often warns that a k-mesh, which is shifted off Γ, lacks the crystal's symmetry. For 107 bulk crystals with that warning, the HSE06 gaps were within 0.1 eV of VASP's. Its effect on the slabs is untested.", "warnings": ["Nothing tests how far the two crystals would react in time, or whether this interface could be grown. Other faces, endings or oxygen contents can give very different values."], "caution": "Some of these results are doubtful; see the notes after them.", "substrate": {"formula": "SnSe2", "space_group": "P-3m1", "lattice_lengths_A": [3.835, 3.835, 6.22], "face": "(0001)", "cells_in_the_ending": 1, "outer_planes_before_relaxing": "Se, Sn at 1.6 Å", "on_the_relaxed_bare_face": "each element's outermost atom lies at a depth of 0.0 Å for Se and 1.6 Å for Sn", "hse06_gap_eV": 1.27, "r2scan_rvv10_gap_without_spin_orbit_coupling_eV": 0.89, "spin_orbit_coupling_included": true, "bare_ionisation_energy_eV": 6.46, "bare_electron_affinity_eV": 5.19}, "film": {"formula": "TiO2", "space_group": "I4_1/amd", "lattice_lengths_A": [3.785, 3.785, 9.516], "face": "(101)", "cells_in_the_ending": 1, "outer_planes_before_relaxing": "O, TiO at 0.8 Å, TiO at 1.5 Å, O at 2.3 Å", "on_the_relaxed_bare_face": "each element's outermost atom lies at a depth of 0.0 Å for O and 0.8 Å for Ti", "note": "The lattice lengths are the unstrained crystal's, and the bare levels the strained film's.", "hse06_gap_eV": 3.59, "r2scan_rvv10_gap_without_spin_orbit_coupling_eV": 2.48, "spin_orbit_coupling_included": false, "bare_ionisation_energy_eV": 8.55, "bare_electron_affinity_eV": 4.95}, "fit": "4 cells of TiO₂(101) on 6 of SnSe₂(0001), with [010] along [11-20], in 76.4 Å² and 216 atoms; the film is strained by +1.3% and −2.7% in the plane and +1.0% along its normal", "values": {"valence_offset_eV": -1.95, "conduction_offset_eV": 0.37, "work_of_separation_J_per_m2": 0.27, "shortest_distance_across_A": 2.92, "interface_dipole_eV": 0.14, "alignment": "straddling (type I), with the lower conduction edge in SnSe₂ and the higher valence edge in SnSe₂"}, "standard_errors": {}, "definitions": {"valence_offset_eV": "The film's valence edge less the substrate's.", "conduction_offset_eV": "The film's conduction edge less the substrate's.", "work_of_separation_J_per_m2": "The energy to part the interface into two relaxed slabs, with the film still strained.", "shortest_distance_across_A": "The shortest distance between an atom of the substrate and one of the film.", "interface_dipole_eV": "How far joining raises the film's levels against the substrate's, from where a common vacuum level puts them."}, "search": ["the learned potential PET-MAD, with D3's dispersion, relaxed 32 placings, and has a work of separation of 0.28 J/m² for this one", "SnSe₂ ends, before relaxing and in one cell of its face, in Se, Sn at 1.6 Å", "TiO₂ ends, before relaxing and in one cell of its face, in O, TiO at 0.8 Å, TiO at 1.5 Å, O at 2.3 Å"], "other_endings": [], "bonding": "shortest distance across 2.92 Å (O–Se, the film's atom first); contacts within 1.17 times their covalent radii and 0.7 Å of both atoms' shortest: none", "structure": {"cell_A": [[3.834, 0.0, 0.0], [0.0, 19.925, 0.0], [0.0, 0.0, 57.6]], "symbols": "Se Sn Se Se Sn Se Se Sn Se Se Sn Se Se Sn Se Se Sn Se Se Sn Se Se Sn Se Se Sn Se Se Sn Se Se Sn Se Se Sn Se Se Sn Se Se Sn Se Se Sn Se Se Sn Se Se Sn Se Se Sn Se Se Sn Se Se Sn Se Se Sn Se Se Sn Se Se Sn Se Se Sn Se O Ti O O Ti O O Ti O O Ti O O Ti O O Ti O O Ti O O Ti O O Ti O O Ti O O Ti O O Ti O O Ti O O Ti O O Ti O O Ti O O Ti O O Ti O O Ti O O Ti O O Ti O O Ti O O Ti O O Ti O O Ti O O Ti O O Ti O O Ti O O Ti O O Ti O O Ti O O Ti O O Ti O O Ti O O Ti O O Ti O O Ti O O Ti O O Ti O O Ti O O Ti O O Ti O O Ti O O Ti O O Ti O O Ti O O Ti O O Ti O", "substrate_atoms": 72, "positions_from_the_learned_potential_A": [[1.92, 1.11, 6.63], [0.01, 0.0, 8.2], [0.0, 2.22, 9.77], [1.92, 1.11, 12.8], [0.0, 0.0, 14.38], [3.83, 2.21, 15.95], [1.92, 1.11, 19.02], [0.0, 0.0, 20.6], [3.83, 2.21, 22.18], [1.9, 1.17, 25.52], [3.82, 0.01, 27.02], [3.81, 2.27, 28.66], [0.01, 4.43, 6.63], [1.93, 3.32, 8.2], [1.92, 5.54, 9.77], [0.0, 4.43, 12.8], [1.92, 3.32, 14.38], [1.92, 5.53, 15.95], [0.0, 4.43, 19.02], [1.92, 3.32, 20.6], [1.92, 5.53, 22.18], [3.81, 4.39, 25.43], [1.9, 3.4, 27.09], [1.89, 5.69, 28.49], [1.92, 7.75, 6.63], [0.01, 6.64, 8.2], [0.0, 8.86, 9.77], [1.92, 7.75, 12.8], [0.0, 6.64, 14.38], [0.0, 8.86, 15.95], [1.92, 7.75, 19.02], [0.0, 6.64, 20.6], [0.0, 8.86, 22.18], [1.9, 7.74, 25.25], [3.82, 6.68, 26.86], [3.82, 8.94, 28.35], [0.01, 11.07, 6.63], [1.93, 9.97, 8.2], [1.92, 12.18, 9.77], [0.0, 11.07, 12.8], [1.92, 9.96, 14.38], [1.92, 12.18, 15.95], [0.0, 11.07, 19.02], [1.92, 9.96, 20.6], [1.92, 12.18, 22.18], [3.82, 11.04, 25.14], [1.91, 9.99, 26.76], [1.91, 12.25, 28.23], [1.92, 14.4, 6.63], [0.01, 13.29, 8.2], [0.0, 15.5, 9.77], [1.92, 14.39, 12.8], [0.0, 13.28, 14.38], [3.83, 15.5, 15.95], [1.92, 14.39, 19.02], [0.0, 13.28, 20.6], [3.83, 15.5, 22.18], [1.91, 14.39, 25.01], [3.83, 13.3, 26.61], [3.83, 15.52, 28.12], [0.01, 17.72, 6.63], [1.93, 16.61, 8.2], [1.92, 18.82, 9.77], [3.83, 17.71, 12.8], [1.92, 16.6, 14.38], [1.92, 18.82, 15.95], [3.83, 17.71, 19.02], [1.92, 16.6, 20.6], [1.92, 18.82, 22.18], [3.82, 17.9, 25.18], [1.91, 16.6, 26.56], [1.9, 18.64, 28.41], [3.76, 1.64, 50.97], [3.76, 3.25, 50.14], [1.85, 3.71, 50.34], [3.76, 5.16, 49.54], [1.84, 5.48, 49.51], [3.76, 2.36, 48.6], [1.84, 5.09, 47.49], [3.77, 1.87, 46.72], [1.85, 2.22, 46.6], [3.76, 3.69, 45.97], [1.85, 4.02, 45.83], [3.77, 0.88, 45.12], [1.84, 3.69, 43.93], [1.84, 5.53, 43.22], [1.85, 0.88, 43.08], [3.76, 2.33, 42.42], [1.85, 2.66, 42.28], [1.85, 4.5, 41.57], [1.84, 2.33, 40.38], [1.84, 4.17, 39.67], [3.76, 4.5, 39.53], [3.76, 0.97, 38.87], [1.85, 1.3, 38.72], [1.85, 3.13, 38.02], [1.84, 0.97, 36.83], [1.84, 2.81, 36.12], [3.76, 3.13, 36.01], [1.84, 4.59, 35.34], [3.75, 4.95, 35.22], [1.84, 1.73, 34.48], [3.77, 4.46, 33.33], [1.85, 1.38, 32.48], [3.76, 1.7, 32.46], [1.85, 3.14, 31.62], [3.77, 3.57, 31.77], [3.77, 5.2, 30.97], [1.84, 6.62, 50.97], [1.85, 8.23, 50.14], [3.76, 8.69, 50.34], [1.84, 10.14, 49.54], [3.76, 10.46, 49.51], [1.85, 7.34, 48.6], [3.76, 10.07, 47.49], [1.85, 6.85, 46.72], [3.76, 7.21, 46.6], [1.85, 8.67, 45.97], [3.77, 9.0, 45.83], [1.85, 5.86, 45.12], [3.76, 8.67, 43.93], [3.76, 10.51, 43.22], [3.76, 5.86, 43.08], [1.85, 7.31, 42.42], [3.77, 7.64, 42.28], [3.77, 9.48, 41.57], [3.76, 7.31, 40.38], [3.76, 9.15, 39.67], [1.85, 9.48, 39.53], [1.85, 5.95, 38.87], [3.77, 6.28, 38.72], [3.77, 8.12, 38.02], [3.76, 5.95, 36.83], [3.76, 7.79, 36.12], [1.84, 8.11, 36.01], [3.76, 9.58, 35.35], [1.84, 9.93, 35.24], [3.76, 6.71, 34.47], [1.85, 9.44, 33.35], [3.78, 6.32, 32.45], [1.85, 6.65, 32.41], [3.77, 8.11, 31.64], [1.85, 8.55, 31.81], [1.85, 10.18, 30.99], [3.76, 11.6, 50.97], [3.76, 13.21, 50.14], [1.85, 13.67, 50.34], [3.76, 15.12, 49.54], [1.84, 15.44, 49.51], [3.76, 12.32, 48.6], [1.84, 15.05, 47.49], [3.77, 11.83, 46.72], [1.85, 12.19, 46.6], [3.76, 13.65, 45.97], [1.85, 13.98, 45.83], [3.77, 10.84, 45.12], [1.84, 13.65, 43.93], [1.84, 15.49, 43.22], [1.85, 10.84, 43.08], [3.76, 12.29, 42.42], [1.85, 12.62, 42.28], [1.85, 14.46, 41.57], [1.84, 12.29, 40.38], [1.84, 14.13, 39.67], [3.76, 14.46, 39.53], [3.76, 10.93, 38.87], [1.85, 11.26, 38.72], [1.85, 13.1, 38.02], [1.84, 10.93, 36.83], [1.84, 12.77, 36.12], [3.76, 13.08, 36.01], [1.84, 14.56, 35.36], [3.77, 14.91, 35.25], [1.84, 11.69, 34.47], [3.76, 14.43, 33.38], [1.84, 11.31, 32.45], [3.76, 11.63, 32.42], [1.84, 13.1, 31.65], [3.76, 13.55, 31.84], [3.75, 15.17, 31.03], [1.84, 16.58, 50.97], [1.85, 18.19, 50.14], [3.76, 18.65, 50.34], [1.84, 0.18, 49.54], [3.76, 0.5, 49.51], [1.85, 17.3, 48.6], [3.76, 0.11, 47.49], [1.85, 16.81, 46.72], [3.76, 17.17, 46.6], [1.85, 18.63, 45.97], [3.77, 18.96, 45.83], [1.85, 15.82, 45.12], [3.76, 18.63, 43.93], [3.76, 0.55, 43.22], [3.76, 15.82, 43.08], [1.85, 17.27, 42.42], [3.77, 17.6, 42.28], [3.77, 19.44, 41.57], [3.76, 17.27, 40.38], [3.76, 19.11, 39.67], [1.85, 19.44, 39.53], [1.85, 15.91, 38.87], [3.77, 16.24, 38.72], [3.77, 18.08, 38.02], [3.76, 15.91, 36.83], [3.76, 17.75, 36.12], [1.85, 18.07, 36.01], [3.76, 19.53, 35.35], [1.85, 19.88, 35.23], [3.76, 16.68, 34.47], [1.85, 19.41, 33.34], [3.77, 16.32, 32.47], [1.84, 16.65, 32.42], [3.76, 18.09, 31.6], [1.85, 18.55, 31.77], [1.84, 0.28, 31.0]], "relaxed_positions_A": [[1.92, 1.11, 6.63], [0.01, 0.0, 8.2], [0.0, 2.22, 9.77], [1.92, 1.11, 12.8], [0.0, 0.0, 14.38], [3.83, 2.21, 15.95], [1.92, 1.11, 19.02], [0.0, 0.0, 20.6], [3.83, 2.21, 22.18], [1.9, 1.17, 25.5], [3.81, 0.01, 27.0], [3.81, 2.26, 28.66], [0.01, 4.43, 6.63], [1.93, 3.32, 8.2], [1.92, 5.54, 9.77], [0.0, 4.43, 12.8], [1.92, 3.32, 14.38], [1.92, 5.53, 15.95], [0.0, 4.43, 19.02], [1.92, 3.32, 20.6], [1.92, 5.53, 22.18], [3.81, 4.39, 25.43], [1.89, 3.39, 27.08], [1.89, 5.69, 28.51], [1.92, 7.75, 6.63], [0.01, 6.64, 8.2], [0.0, 8.86, 9.77], [1.92, 7.75, 12.8], [0.0, 6.64, 14.38], [0.0, 8.86, 15.95], [1.92, 7.75, 19.02], [0.0, 6.64, 20.6], [0.0, 8.86, 22.18], [1.9, 7.73, 25.25], [3.82, 6.69, 26.87], [3.82, 8.95, 28.37], [0.01, 11.07, 6.63], [1.93, 9.97, 8.2], [1.92, 12.18, 9.77], [0.0, 11.07, 12.8], [1.92, 9.96, 14.38], [1.92, 12.18, 15.95], [0.0, 11.07, 19.02], [1.92, 9.96, 20.6], [1.92, 12.18, 22.18], [3.82, 11.04, 25.14], [1.9, 9.99, 26.76], [1.91, 12.27, 28.24], [1.92, 14.4, 6.63], [0.01, 13.29, 8.2], [0.0, 15.5, 9.77], [1.92, 14.39, 12.8], [0.0, 13.28, 14.38], [3.83, 15.5, 15.95], [1.92, 14.39, 19.02], [0.0, 13.28, 20.6], [3.83, 15.5, 22.18], [1.91, 14.39, 25.01], [3.83, 13.31, 26.61], [3.83, 15.52, 28.13], [0.01, 17.72, 6.63], [1.93, 16.61, 8.2], [1.92, 18.82, 9.77], [3.83, 17.71, 12.8], [1.92, 16.6, 14.38], [1.92, 18.82, 15.95], [3.83, 17.71, 19.02], [1.92, 16.6, 20.6], [1.92, 18.82, 22.18], [3.82, 17.88, 25.16], [1.91, 16.61, 26.58], [1.9, 18.65, 28.41], [3.76, 1.64, 50.99], [3.76, 3.25, 50.15], [1.85, 3.71, 50.35], [3.76, 5.16, 49.55], [1.84, 5.48, 49.53], [3.76, 2.36, 48.62], [1.84, 5.09, 47.5], [3.77, 1.87, 46.73], [1.85, 2.22, 46.61], [3.76, 3.69, 45.99], [1.85, 4.02, 45.84], [3.77, 0.88, 45.14], [1.84, 3.69, 43.94], [1.84, 5.53, 43.24], [1.85, 0.88, 43.1], [3.76, 2.33, 42.43], [1.85, 2.66, 42.29], [1.85, 4.5, 41.59], [1.84, 2.33, 40.39], [1.84, 4.17, 39.69], [3.76, 4.5, 39.55], [3.76, 0.97, 38.88], [1.85, 1.3, 38.74], [1.85, 3.14, 38.04], [1.84, 0.97, 36.84], [1.84, 2.81, 36.14], [3.76, 3.12, 36.01], [1.85, 4.59, 35.35], [3.76, 4.95, 35.24], [1.85, 1.73, 34.48], [3.77, 4.47, 33.34], [1.85, 1.38, 32.48], [3.77, 1.69, 32.45], [1.85, 3.13, 31.63], [3.77, 3.58, 31.78], [3.77, 5.2, 30.98], [1.84, 6.62, 50.99], [1.85, 8.23, 50.15], [3.76, 8.69, 50.35], [1.84, 10.14, 49.55], [3.76, 10.46, 49.53], [1.85, 7.34, 48.62], [3.76, 10.07, 47.5], [1.85, 6.85, 46.73], [3.76, 7.21, 46.61], [1.85, 8.67, 45.99], [3.77, 9.0, 45.84], [1.85, 5.86, 45.14], [3.76, 8.67, 43.94], [3.76, 10.51, 43.24], [3.76, 5.86, 43.1], [1.85, 7.31, 42.43], [3.77, 7.64, 42.29], [3.77, 9.48, 41.59], [3.76, 7.31, 40.39], [3.76, 9.15, 39.69], [1.85, 9.48, 39.55], [1.85, 5.95, 38.88], [3.77, 6.28, 38.74], [3.77, 8.12, 38.04], [3.76, 5.95, 36.84], [3.76, 7.79, 36.14], [1.85, 8.1, 36.01], [3.76, 9.58, 35.36], [1.84, 9.94, 35.25], [3.76, 6.71, 34.47], [1.85, 9.45, 33.36], [3.77, 6.32, 32.46], [1.85, 6.65, 32.41], [3.77, 8.1, 31.65], [1.85, 8.56, 31.82], [1.85, 10.17, 30.99], [3.76, 11.6, 50.99], [3.76, 13.21, 50.15], [1.85, 13.67, 50.35], [3.76, 15.12, 49.55], [1.84, 15.44, 49.53], [3.76, 12.32, 48.62], [1.84, 15.05, 47.5], [3.77, 11.83, 46.73], [1.85, 12.19, 46.61], [3.76, 13.65, 45.99], [1.85, 13.98, 45.84], [3.77, 10.84, 45.14], [1.84, 13.65, 43.94], [1.84, 15.49, 43.24], [1.85, 10.84, 43.1], [3.76, 12.29, 42.43], [1.85, 12.62, 42.29], [1.85, 14.46, 41.59], [1.84, 12.29, 40.39], [1.84, 14.13, 39.69], [3.76, 14.46, 39.55], [3.76, 10.93, 38.88], [1.85, 11.26, 38.74], [1.85, 13.1, 38.04], [1.84, 10.93, 36.84], [1.84, 12.77, 36.14], [3.76, 13.08, 36.02], [1.85, 14.56, 35.37], [3.76, 14.91, 35.26], [1.84, 11.69, 34.47], [3.76, 14.43, 33.38], [1.84, 11.31, 32.46], [3.76, 11.63, 32.42], [1.84, 13.09, 31.66], [3.76, 13.55, 31.85], [3.76, 15.16, 31.03], [1.84, 16.58, 50.99], [1.85, 18.19, 50.15], [3.76, 18.65, 50.35], [1.84, 0.18, 49.55], [3.76, 0.5, 49.53], [1.85, 17.3, 48.62], [3.76, 0.11, 47.5], [1.85, 16.81, 46.73], [3.76, 17.17, 46.61], [1.85, 18.63, 45.99], [3.77, 18.96, 45.84], [1.85, 15.82, 45.14], [3.76, 18.64, 43.94], [3.76, 0.55, 43.24], [3.76, 15.82, 43.1], [1.85, 17.27, 42.43], [3.77, 17.6, 42.29], [3.77, 19.44, 41.59], [3.76, 17.27, 40.39], [3.76, 19.11, 39.69], [1.85, 19.44, 39.55], [1.85, 15.91, 38.88], [3.77, 16.24, 38.74], [3.77, 18.08, 38.04], [3.76, 15.91, 36.84], [3.76, 17.75, 36.14], [1.85, 18.06, 36.02], [3.76, 19.53, 35.36], [1.85, 19.89, 35.24], [3.76, 16.68, 34.48], [1.85, 19.41, 33.35], [3.76, 16.32, 32.47], [1.84, 16.65, 32.42], [3.76, 18.08, 31.61], [1.85, 18.56, 31.78], [1.85, 0.27, 31.0]], "largest_force_eV_per_A": 0.044}, "notes_on_the_results": {"warnings": ["The slab of TiO₂ carries a field, by which its levels are put 0.19 eV lower at the interface than in its middle. The values are less sure for that."]}, "run_times": ["structure search with the learned potential PET-MAD and D3 (216 atoms): 415 s on 16 vCPUs (Intel Xeon).", "r²SCAN+rVV10 potentials and edges of a bulk crystal in our DFT code, 2 runs (3 to 6 atoms): 5 to 7 s each on 16 vCPUs (Intel Xeon).", "HSE06 band edges of a bulk crystal in our DFT code, 2 runs (3 to 6 atoms): 6 to 8 s each on 16 vCPUs (AMD EPYC).", "r²SCAN+rVV10 relaxation of a slab in our DFT code, 3 runs (72 to 216 atoms): 98 to 972 s each on 16 vCPUs (AMD EPYC).", "r²SCAN+rVV10 single point of a slab in our DFT code (216 atoms): 236 s on 60 vCPUs (Intel Xeon).", "r²SCAN+rVV10 single point of a slab in our DFT code, 2 runs (72 to 144 atoms): 49 to 114 s each on 16 vCPUs (AMD EPYC)."]}